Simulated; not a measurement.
{"subject": "Diffusion of P along the Σ7 (321)[-111] symmetric tilt boundary of Rh (fcc)", "series": ["Solutes and the host's own atoms diffusing along the Σ7 (321)[-111] symmetric tilt boundary of Rh (fcc), in which the moving element changes", "Diffusion of P along grain boundaries of Rh (fcc), in which the boundary changes", "Diffusion of P along the Σ7 (321)[-111] symmetric tilt boundary of metals, in which the host changes"], "method": "Plane-wave PAW r²SCAN, at a cutoff of 450 eV, with no spin–orbit coupling, zero-point energy, tunnelling or entropy. The periodic cell has 144 sites and one defect, 8.5 Å from its images. Its size is fixed, as are the atoms at its second boundary, 12.4 Å away. The perfect crystal's cell has 108 sites, and meshes that are about as dense. A learned potential proposed the defect's forms and the hops between them, some of several atoms at once, within about 4.5 Å of the boundary. An optimiser of ours then relaxed on r²SCAN's forces the forms that might be lowest, and the forms and saddles of the lowest routes, aiming at 0.03 eV/Å, on 5 k-points and with a Gaussian smearing of 0.25 eV. Those runs had no spin. It passed by those of the host's hops that the potential, corrected by the case's DFT results, put about 0.3 eV or more under their route's top. Hops in which atoms pass from site to site in a ring round the cell were left out. Each relaxed hop was traced from end to end, in steps that move no atom by more than about 1 Å, so a short one may have no points but its ends and its top. No frequencies were calculated. Each energy is a single point on 29 k-points, with a search for lower electronic states, extrapolated from a smearing of 0.15 eV. There the program solves a few k-points and interpolates to the rest, and the search's trials take a coarser mesh. The other methods are such single points on r²SCAN's deciding structures, on 29 k-points, scaled to their own volume of Rh: PBEsol (360 eV, lengths × 0.9943) and RPBE (360 eV, lengths × 1.0142). Lengths, charges and moments are r²SCAN's. A route is a chain of hops that carries P on without end, at least partly along the named direction, and its migration barrier is its highest point over that defect's lowest form. A guest and its vacancy or extra atom travel together, within about half the cell's width, so routes on which they part are left out. Each activation energy counts from the lowest state in its own cell, so where the boundary binds the mover it can have a higher one than the crystal and still carry more. An activation energy adds the cost of forming that defect from the lowest state of P in the same cell, with the host's atoms taken from or given to the perfect crystal.", "known_errors": "In random cases without a gap, a second search, twice as hard and on another potential, changed the easiest direction's value by 0.03 eV on average (2% of the mean value), and by over 0.1 eV in 4 of 32, and the other direction's by 0.02 eV on average (1% of the mean value), and by over 0.1 eV in 3 of 32. In tests, mostly of metals' grain boundaries, a new search in a cell of about twice the area changed the easiest direction's value by 0.15 eV on average (8% of the mean value), and by over 0.1 eV in 7 of 12, and the other direction's by 0.13 eV on average (6% of the mean value), and by over 0.1 eV in 3 of 11. One ordered boundary or interface at 0 K isn't a real one, which is more disordered and has many routes.", "lab_check": "This sort missed its lab check, of activation energies in metals. Differences between guests in one metal were off by 0.41 eV, or 148% of their measured size. Differences between metals' self-diffusion were off by 0.50 eV, or 54% of their measured size. Most guests' measurements are of the triple product, which includes segregation, and were compared with the route's top over the guest in the perfect crystal. The median of three of our higher-energy boundaries stood for a polycrystal. Each was taken in its easiest direction, though a real polycrystal needs the harder ones too.", "clean_boundary": {"method": "r²SCAN", "crystal": "fcc", "sigma": 7, "disorientation_deg": 38.21, "energy_J_m2": 1.349, "excess_volume_A": 0.25, "work_of_separation_J_m2": 4.01, "roomiest_hole_radius_A": 2.13, "roomiest_hole_radius_in_the_bulk_A": 1.9, "repeat_in_coincidence_cells": 1, "found_by": "A search of 1,778 trials on interatomic potentials, ranked by the learned PET-MAD, varied the grains' slide, the boundary's number of atoms and its repeat, at the crystal's composition. r²SCAN relaxed the lowest candidates, and this is the lowest of those that ended soundly, or the simplest that ties with it."}, "in_the_perfect_crystal": [{"defect": "P on a site", "searched": {"PET-MAD": {"starts": 5, "forms": 1}, "r²SCAN": {"forms": 1}}, "forms": [{"form": "A", "P": {"neighbours_A": {"Rh": [2.61, 2.62, 2.63, 2.64, 2.65, 2.67, 2.67, 2.68, 2.68, 2.7, 2.71, 2.71]}, "next_atom_beyond_those_A": 3.76, "Voronoi_volume_A3": 13.4, "from_the_nearest_Rh_site_A": 0.06, "Bader_charge_e": -0.1}, "over_the_lowest_form_eV": {"r²SCAN": 0.0}}], "lowest_form_over_the_lowest_state_of_P_here_eV": {"r²SCAN": 0.0, "PBEsol": 0.0, "RPBE": 0.0}}, {"defect": "P in place of Rh, with one Rh vacancy", "searched": {"PET-MAD": {"starts": 20, "forms": 6, "paths": 21}, "r²SCAN": {"forms": 1, "paths": 2, "further_tops_looked_at": 1}}, "forms": [{"form": "A", "P": {"neighbours_A": {"Rh": [2.26, 2.26, 2.27, 2.27]}, "next_atom_beyond_those_A": 3.0, "Voronoi_volume_A3": 16.0, "from_the_nearest_Rh_site_A": 1.34, "Bader_charge_e": 0.22}, "emptiest_Rh_site_before_it_was_emptied": {"neighbours_A": {"Rh": [2.69, 2.69, 2.69, 2.69, 2.69, 2.69, 2.69, 2.69, 2.69, 2.69, 2.69, 2.69]}, "next_atom_beyond_those_A": 3.8, "Voronoi_volume_A3": 13.7}, "nearest_atom_to_that_site_now_A": 1.35, "P_to_that_A": 1.35, "over_the_lowest_form_eV": {"r²SCAN": 0.0}}], "lowest_form_over_the_lowest_state_of_P_here_eV": {"r²SCAN": 1.33, "PBEsol": 1.72, "RPBE": 1.25}, "main_hops": [{"hop": 1, "between_forms": ["A", "A"], "atoms_that_move_A": [["Rh", 2.58], ["Rh", 2.58], ["P", 1.9]], "P_at_the_top": {"neighbours_A": {"Rh": [2.22, 2.33, 2.33, 2.4, 2.4, 2.63, 2.67, 2.67]}, "next_atom_beyond_those_A": 2.9, "Voronoi_volume_A3": 12.1, "Bader_charge_e": 0.1}, "top_over_its_two_ends_eV": {"r²SCAN": [0.74, 0.74]}, "top_over_the_lowest_form_eV": {"r²SCAN": 0.74}}], "lowest_route_in_any_direction": {"hops_in_a_repeat": 2, "repeat_A": 3.8, "highest_hop": 1, "migration_barrier_eV": {"r²SCAN": 0.74, "PBEsol": 0.79, "RPBE": 0.65}}}, {"defect": "P as an interstitial, or on a site beside an interstitial Rh atom", "searched": {"PET-MAD": {"starts": 41, "forms": 2, "paths": 21}, "r²SCAN": {"forms": 2, "paths": 3}}, "forms": [{"form": "A", "P": {"neighbours_A": {"Rh": [2.15, 2.15, 2.15, 2.15, 2.15, 2.15]}, "next_atom_beyond_those_A": 3.33, "Voronoi_volume_A3": 9.9, "from_the_nearest_Rh_site_A": 1.9, "Bader_charge_e": 0.57}, "over_the_lowest_form_eV": {"r²SCAN": 0.0}}, {"form": "B", "P": {"neighbours_A": {"Rh": [2.06, 2.06, 2.06, 2.06]}, "next_atom_beyond_those_A": 3.16, "Voronoi_volume_A3": 11.9, "from_the_nearest_Rh_site_A": 1.64, "Bader_charge_e": 0.93}, "over_the_lowest_form_eV": {"r²SCAN": 2.03}}], "lowest_form_over_the_lowest_state_of_P_here_eV": {"r²SCAN": 1.03, "PBEsol": 1.43, "RPBE": 0.8}, "main_hops": [{"hop": 1, "between_forms": ["A", "B"], "atoms_that_move_A": [["P", 1.64]], "P_at_the_top": {"neighbours_A": {"Rh": [2.03, 2.03, 2.03, 2.19]}, "next_atom_beyond_those_A": 2.81, "Voronoi_volume_A3": 11.4, "Bader_charge_e": 0.9}, "top_over_its_two_ends_eV": {"r²SCAN": [2.13, 0.11]}, "top_over_the_lowest_form_eV": {"r²SCAN": 2.13}}], "lowest_route_in_any_direction": {"hops_in_a_repeat": 2, "repeat_A": 2.69, "highest_hop": 1, "migration_barrier_eV": {"r²SCAN": 2.13, "PBEsol": 2.21, "RPBE": 1.97}}}], "at_the_boundary": [{"defect": "P on a site", "searched": {"PET-MAD": {"starts": 25, "forms": 9}, "r²SCAN": {"forms": 1}}, "forms": [{"form": "A", "P": {"height_A": 0.52, "neighbours_A": {"Rh": [2.3, 2.36, 2.38, 2.42, 2.45, 2.48, 2.58, 2.68, 2.83]}, "next_atom_beyond_those_A": 3.45, "Voronoi_volume_A3": 12.5, "from_the_nearest_Rh_site_A": 0.21, "Bader_charge_e": 0.02}, "over_the_lowest_form_eV": {"r²SCAN": 0.0}}], "lowest_form_over_the_lowest_state_of_P_here_eV": {"r²SCAN": 0.05, "PBEsol": 0.0, "RPBE": 0.1}}, {"defect": "P in place of Rh, with one Rh vacancy", "searched": {"PET-MAD": {"starts": 292, "forms": 293, "paths": 813}, "r²SCAN": {"forms": 13, "paths": 9, "further_tops_looked_at": 3}}, "forms": [{"form": "A", "P": {"height_A": 0.48, "neighbours_A": {"Rh": [2.34, 2.36, 2.36, 2.38, 2.39, 2.44, 2.59, 2.66, 2.94]}, "next_atom_beyond_those_A": 3.46, "Voronoi_volume_A3": 12.3, "from_the_nearest_Rh_site_A": 0.3, "Bader_charge_e": 0.05}, "emptiest_Rh_site_before_it_was_emptied": {"height_A": 0.52, "neighbours_A": {"Rh": [2.48, 2.52, 2.55, 2.58, 2.59, 2.6, 2.61, 2.64, 2.66]}, "next_atom_beyond_those_A": 3.45, "Voronoi_volume_A3": 14.0}, "nearest_atom_to_that_site_now_A": 2.01, "P_to_that_A": 3.16, "over_the_lowest_form_eV": {"r²SCAN": 0.0}}, {"form": "B", "P": {"height_A": 0.53, "neighbours_A": {"Rh": [2.31, 2.39, 2.4, 2.41, 2.45, 2.52, 2.55, 2.6, 2.66]}, "next_atom_beyond_those_A": 3.57, "Voronoi_volume_A3": 12.2, "from_the_nearest_Rh_site_A": 0.13, "Bader_charge_e": -0.02}, "emptiest_Rh_site_before_it_was_emptied": {"height_A": 0.52, "neighbours_A": {"Rh": [2.48, 2.52, 2.55, 2.58, 2.59, 2.6, 2.61, 2.64, 2.66]}, "next_atom_beyond_those_A": 3.45, "Voronoi_volume_A3": 14.0}, "nearest_atom_to_that_site_now_A": 2.15, "P_to_that_A": 3.48, "over_the_lowest_form_eV": {"r²SCAN": 0.17}}, {"form": "C", "P": {"height_A": 0.63, "neighbours_A": {"Rh": [2.3, 2.36, 2.36, 2.37, 2.43, 2.52, 2.66, 2.72]}, "next_atom_beyond_those_A": 3.47, "Voronoi_volume_A3": 13.3, "from_the_nearest_Rh_site_A": 0.16, "Bader_charge_e": 0.03}, "emptiest_Rh_site_before_it_was_emptied": {"height_A": 0.85, "neighbours_A": {"Rh": [2.48, 2.52, 2.6, 2.62, 2.64, 2.68, 2.73, 2.77, 2.89, 2.91]}, "next_atom_beyond_those_A": 3.2, "Voronoi_volume_A3": 14.9}, "nearest_atom_to_that_site_now_A": 2.29, "P_to_that_A": 2.4, "over_the_lowest_form_eV": {"r²SCAN": 0.41}}, {"form": "D", "P": {"height_A": 0.43, "neighbours_A": {"Rh": [2.19, 2.19, 2.25, 2.3, 2.36, 2.42]}, "next_atom_beyond_those_A": 2.87, "Voronoi_volume_A3": 12.8, "from_the_nearest_Rh_site_A": 1.95, "Bader_charge_e": 0.23}, "emptiest_Rh_site_before_it_was_emptied": {"height_A": 0.52, "neighbours_A": {"Rh": [2.48, 2.52, 2.55, 2.58, 2.59, 2.6, 2.61, 2.64, 2.66]}, "next_atom_beyond_those_A": 3.45, "Voronoi_volume_A3": 14.0}, "nearest_atom_to_that_site_now_A": 2.17, "P_to_that_A": 2.55, "over_the_lowest_form_eV": {"r²SCAN": 0.51}}, {"form": "E", "P": {"height_A": 0.74, "neighbours_A": {"Rh": [2.25, 2.35, 2.37, 2.48, 2.5, 2.56]}, "next_atom_beyond_those_A": 3.08, "Voronoi_volume_A3": 14.5, "from_the_nearest_Rh_site_A": 0.43, "Bader_charge_e": 0.08}, "emptiest_Rh_site_before_it_was_emptied": {"height_A": 0.52, "neighbours_A": {"Rh": [2.48, 2.52, 2.55, 2.58, 2.59, 2.6, 2.61, 2.64, 2.66]}, "next_atom_beyond_those_A": 3.45, "Voronoi_volume_A3": 14.0}, "nearest_atom_to_that_site_now_A": 2.15, "P_to_that_A": 2.15, "over_the_lowest_form_eV": {"r²SCAN": 0.54}}, {"form": "F", "P": {"height_A": 0.4, "neighbours_A": {"Rh": [2.29, 2.32, 2.38, 2.41, 2.43, 2.49, 2.55, 2.79, 2.98]}, "next_atom_beyond_those_A": 3.34, "Voronoi_volume_A3": 12.5, "from_the_nearest_Rh_site_A": 0.29, "Bader_charge_e": 0.04}, "emptiest_Rh_site_before_it_was_emptied": {"height_A": 0.85, "neighbours_A": {"Rh": [2.48, 2.52, 2.6, 2.62, 2.64, 2.68, 2.73, 2.77, 2.89, 2.91]}, "next_atom_beyond_those_A": 3.2, "Voronoi_volume_A3": 14.9}, "nearest_atom_to_that_site_now_A": 2.25, "P_to_that_A": 3.92, "over_the_lowest_form_eV": {"r²SCAN": 0.54}}, {"form": "G", "P": {"height_A": 1.19, "neighbours_A": {"Rh": [2.24, 2.31, 2.34, 2.35, 2.39, 2.41, 2.55]}, "next_atom_beyond_those_A": 3.12, "Voronoi_volume_A3": 12.7, "from_the_nearest_Rh_site_A": 0.57, "Bader_charge_e": 0.13}, "emptiest_Rh_site_before_it_was_emptied": {"height_A": 2.43, "neighbours_A": {"Rh": [2.59, 2.62, 2.66, 2.67, 2.67, 2.67, 2.68, 2.69, 2.69, 2.7, 2.71]}, "next_atom_beyond_those_A": 3.49, "Voronoi_volume_A3": 14.2}, "nearest_atom_to_that_site_now_A": 2.1, "P_to_that_A": 2.82, "host_atoms_well_off_their_sites": 1, "over_the_lowest_form_eV": {"r²SCAN": 0.74}}, {"form": "H", "P": {"height_A": 1.18, "neighbours_A": {"Rh": [2.33, 2.35, 2.37, 2.38, 2.38, 2.51, 2.52, 2.72]}, "next_atom_beyond_those_A": 3.23, "Voronoi_volume_A3": 12.8, "from_the_nearest_Rh_site_A": 0.36, "Bader_charge_e": 0.05}, "emptiest_Rh_site_before_it_was_emptied": {"height_A": 1.9, "neighbours_A": {"Rh": [2.63, 2.64, 2.66, 2.67, 2.67, 2.68, 2.68, 2.69, 2.69, 2.74, 2.89, 3.2]}, "next_atom_beyond_those_A": 3.6, "Voronoi_volume_A3": 14.5}, "nearest_atom_to_that_site_now_A": 1.77, "P_to_that_A": 3.63, "host_atoms_well_off_their_sites": 1, "over_the_lowest_form_eV": {"r²SCAN": 1.29}}], "lowest_form_over_the_lowest_state_of_P_here_eV": {"r²SCAN": 0.78, "PBEsol": 0.81, "RPBE": 0.76}, "main_hops": [{"hop": 1, "between_forms": ["E", "C"], "atoms_that_move_A": [["P", 2.05]], "P_at_the_top": {"height_A": 0.76, "neighbours_A": {"Rh": [2.19, 2.27, 2.28, 2.3]}, "next_atom_beyond_those_A": 2.71, "Voronoi_volume_A3": 14.6, "Bader_charge_e": 0.17}, "top_over_its_two_ends_eV": {"r²SCAN": [0.35, 0.48]}, "top_over_the_lowest_form_eV": {"r²SCAN": 0.89}}, {"hop": 2, "between_forms": ["one that isn't listed", "F"], "atoms_that_move_A": [["Rh", 2.38]], "Rh_at_the_top": {"height_A": 0.59, "neighbours_A": {"Rh": [2.4, 2.53, 2.54, 2.6, 2.63, 2.88, 2.88, 3.02]}, "next_atom_beyond_those_A": 3.34, "Voronoi_volume_A3": 16.9, "Bader_charge_e": 0.03}, "top_over_the_lowest_form_eV": {"r²SCAN": 0.93}}, {"hop": 3, "between_forms": ["D", "B"], "atoms_that_move_A": [["P", 2.5]], "P_at_the_top": {"height_A": 0.6, "neighbours_A": {"Rh": [2.13, 2.15, 2.22, 2.44, 2.45, 2.6, 2.78]}, "next_atom_beyond_those_A": 3.2, "Voronoi_volume_A3": 13.3, "Bader_charge_e": 0.22}, "top_over_its_two_ends_eV": {"r²SCAN": [0.49, 0.83]}, "top_over_the_lowest_form_eV": {"r²SCAN": 1.0}}, {"hop": 4, "between_forms": ["A", "F"], "atoms_that_move_A": [["Rh", 2.28]], "Rh_at_the_top": {"height_A": 0.48, "neighbours_A": {"Rh": [2.39, 2.45, 2.5]}, "next_atom_beyond_those_A": 2.8, "Voronoi_volume_A3": 17.2, "Bader_charge_e": 0.05}, "top_over_its_two_ends_eV": {"r²SCAN": [1.02, 0.48]}, "top_over_the_lowest_form_eV": {"r²SCAN": 1.02}}, {"hop": 5, "between_forms": ["G", "H"], "atoms_that_move_A": [["Rh", 2.44], ["Rh", 1.03]], "Rh_at_the_top": {"height_A": 1.82, "neighbours_A": {"Rh": [2.5, 2.62, 2.65, 2.69, 2.7, 2.73, 2.99, 3.03, 3.13], "P": [2.69]}, "next_atom_beyond_those_A": 3.23, "Voronoi_volume_A3": 16.7, "Bader_charge_e": 0.07}, "top_over_its_two_ends_eV": {"r²SCAN": [0.81, 0.25]}, "top_over_the_lowest_form_eV": {"r²SCAN": 1.55}}], "lowest_route_along_[-111]": {"hops_in_a_repeat": 16, "repeat_A": {"[-111]": 6.58, "[1-45]": 0.0}, "highest_hop": 4, "migration_barrier_eV": {"r²SCAN": 1.02, "PBEsol": 1.14, "RPBE": 0.92}}, "lowest_route_along_[1-45]": {"hops_in_a_repeat": 10, "repeat_A": {"[-111]": 2.19, "[1-45]": 4.1}, "highest_hop": 5, "migration_barrier_eV": {"r²SCAN": 1.55, "PBEsol": 1.69, "RPBE": 1.41}}}, {"defect": "P as an interstitial, or on a site beside an interstitial Rh atom", "searched": {"PET-MAD": {"starts": 174, "forms": 33, "paths": 258}, "r²SCAN": {"forms": 2, "paths": 3, "further_tops_looked_at": 3}}, "forms": [{"form": "A", "P": {"height_A": 0.49, "neighbours_A": {"Rh": [2.24, 2.25, 2.28, 2.31, 2.31, 2.32, 2.54, 2.63, 2.66]}, "next_atom_beyond_those_A": 3.3, "Voronoi_volume_A3": 10.7, "from_the_nearest_Rh_site_A": 2.11, "Bader_charge_e": 0.15}, "over_the_lowest_form_eV": {"r²SCAN": 0.0}}, {"form": "B", "P": {"height_A": 0.77, "neighbours_A": {"Rh": [2.24, 2.26, 2.28, 2.32, 2.46, 2.48]}, "next_atom_beyond_those_A": 2.85, "Voronoi_volume_A3": 12.6, "from_the_nearest_Rh_site_A": 0.47, "Bader_charge_e": 0.15}, "Rh_atom_farthest_off_a_site": {"height_A": 0.26, "neighbours_A": {"P": [2.26], "Rh": [2.35, 2.42, 2.46, 2.54, 2.54, 2.66, 2.68, 2.85]}, "next_atom_beyond_those_A": 3.09, "Voronoi_volume_A3": 12.5, "from_the_nearest_Rh_site_A": 1.8}, "P_to_that_A": 2.26, "host_atoms_well_off_their_sites": 1, "over_the_lowest_form_eV": {"r²SCAN": 1.58}}], "lowest_form_over_the_lowest_state_of_P_here_eV": {"r²SCAN": 0.0, "PBEsol": 0.01, "RPBE": 0.0}, "main_hops": [{"hop": 1, "between_forms": ["A", "A"], "atoms_that_move_A": [["P", 3.44]], "P_at_the_top": {"height_A": 0.46, "neighbours_A": {"Rh": [2.09, 2.11, 2.14, 2.27, 2.4]}, "next_atom_beyond_those_A": 2.66, "Voronoi_volume_A3": 11.8, "Bader_charge_e": 0.44}, "top_over_its_two_ends_eV": {"r²SCAN": [1.74, 1.74]}, "top_over_the_lowest_form_eV": {"r²SCAN": 1.74}}, {"hop": 2, "between_forms": ["A", "B"], "atoms_that_move_A": [["P", 2.32], ["Rh", 1.77]], "P_at_the_top": {"height_A": 0.86, "neighbours_A": {"Rh": [2.14, 2.14, 2.17, 2.17]}, "next_atom_beyond_those_A": 2.53, "Voronoi_volume_A3": 12.3, "Bader_charge_e": 0.41}, "top_over_its_two_ends_eV": {"r²SCAN": [1.92, 0.34]}, "top_over_the_lowest_form_eV": {"r²SCAN": 1.92}}, {"hop": 3, "between_forms": ["A", "B"], "atoms_that_move_A": [["P", 2.61], ["Rh", 1.78]], "P_at_the_top": {"height_A": 0.66, "neighbours_A": {"Rh": [2.14, 2.23, 2.27, 2.28, 2.5, 2.53, 2.53, 2.72]}, "next_atom_beyond_those_A": 3.17, "Voronoi_volume_A3": 11.8, "Bader_charge_e": 0.18}, "top_over_its_two_ends_eV": {"r²SCAN": [2.02, 0.44]}, "top_over_the_lowest_form_eV": {"r²SCAN": 2.02}}], "lowest_route_along_[-111]": {"hops_in_a_repeat": 2, "repeat_A": {"[-111]": 6.58, "[1-45]": 0.0}, "highest_hop": 1, "migration_barrier_eV": {"r²SCAN": 1.74, "PBEsol": 1.98, "RPBE": 1.61}}, "lowest_route_along_[1-45]": {"hops_in_a_repeat": 2, "repeat_A": {"[-111]": 2.19, "[1-45]": 4.11}, "highest_hop": 3, "migration_barrier_eV": {"r²SCAN": 2.02, "PBEsol": 2.13, "RPBE": 1.84}}}], "result": {"in the perfect crystal": {"carried_in_r²SCAN_by": "P in place of Rh, with one Rh vacancy", "activation_energy_eV": {"r²SCAN": 2.07, "PBEsol": 2.51, "RPBE": 1.89}}, "along [-111]": {"carried_in_r²SCAN_by": "P as an interstitial, or on a site beside an interstitial Rh atom", "activation_energy_eV": {"r²SCAN": 1.74, "PBEsol": 1.95, "RPBE": 1.61}}, "along [1-45]": {"carried_in_r²SCAN_by": "P as an interstitial, or on a site beside an interstitial Rh atom", "activation_energy_eV": {"r²SCAN": 2.02, "PBEsol": 2.14, "RPBE": 1.84}}, "segregation_energy_eV_negative_if_bound": {"r²SCAN": -1.68, "PBEsol": -1.65, "RPBE": -1.66}, "easiest_top_over_the_lowest_state_in_the_perfect_crystal_eV": {"r²SCAN": 0.05, "PBEsol": 0.3, "RPBE": -0.05}, "easiest_direction_less_the_perfect_crystal_eV": {"r²SCAN": -0.33, "PBEsol": -0.56, "RPBE": -0.28}, "agreement": "The methods agree on the sign. In r²SCAN, PBEsol and RPBE the activation energy is lower along the boundary. They span 0.28 eV, or 50% of the largest.", "with_the_segregation_energy_counted": {"about": "That difference plus the segregation energy is the change in the activation energy of the flux of P, while it's dilute and in equilibrium with the perfect crystal. A strongly bound one soon fills its sites, and then gains less.", "easiest_direction_less_the_perfect_crystal_eV": {"r²SCAN": -2.02, "PBEsol": -2.21, "RPBE": -1.94}, "agreement": "The methods agree on the sign. In r²SCAN, PBEsol and RPBE that flux has a lower activation energy along the boundary. They span 0.27 eV, or 12% of the largest."}, "log10_rates": {"about": "The common logarithm of (kT/h) exp(−E/kT), per second, with that activation energy as E. The prefactor is assumed, and entropies and correlation are left out, so it may be off by a few powers of ten.", "at_100_C": {"easiest direction": {"r²SCAN": -10.6, "PBEsol": -13.4, "RPBE": -8.9, "spread": 4.5}, "perfect crystal": {"r²SCAN": -15.1, "PBEsol": -21.0, "RPBE": -12.6, "spread": 8.4}}, "at_400_C": {"easiest direction": {"r²SCAN": 0.1, "PBEsol": -1.5, "RPBE": 1.1, "spread": 2.6}, "perfect crystal": {"r²SCAN": -2.4, "PBEsol": -5.6, "RPBE": -1.0, "spread": 4.6}}}}, "structures": {"of": "P as an interstitial, or on a site beside an interstitial Rh atom, at the boundary, relaxed in r²SCAN", "cell_A": [[8.7772, -4.1051, 0.0], [2.1943, 8.2103, 0.0], [0.0, 0.0, 24.8754]], "boundary_at_z_A": 12.44, "symbols": "Rh Rh Rh Rh Rh Rh Rh Rh Rh Rh Rh Rh Rh Rh Rh Rh Rh Rh Rh Rh Rh Rh Rh Rh Rh Rh Rh Rh Rh Rh Rh Rh Rh Rh Rh Rh Rh Rh Rh Rh Rh Rh Rh Rh Rh Rh Rh Rh Rh Rh Rh Rh Rh Rh Rh Rh Rh Rh Rh Rh Rh Rh Rh Rh Rh Rh Rh Rh Rh Rh Rh Rh Rh Rh Rh Rh Rh Rh Rh Rh Rh Rh Rh Rh Rh Rh Rh Rh Rh Rh Rh Rh Rh Rh Rh Rh Rh Rh Rh Rh Rh Rh Rh Rh Rh Rh Rh Rh Rh Rh Rh Rh Rh Rh Rh Rh Rh Rh Rh Rh Rh Rh Rh Rh Rh Rh Rh Rh Rh Rh Rh Rh Rh Rh Rh Rh Rh Rh Rh Rh Rh Rh Rh Rh P", "lowest_form_A": [[2.66, 3.67, 0.52], [0.66, 5.29, 0.85], [0.54, 2.43, 1.38], [-1.68, 3.95, 1.9], [1.61, 3.95, 22.97], [1.64, 6.53, 23.5], [-0.44, 1.18, 24.03], [-0.63, 3.67, 24.35], [9.25, 3.67, 0.52], [7.24, 5.29, 0.85], [7.12, 2.43, 1.38], [4.9, 3.95, 1.9], [8.19, 3.95, 22.97], [8.22, 6.53, 23.5], [6.14, 1.18, 24.03], [5.96, 3.67, 24.35], [7.05, 7.78, 0.52], [5.04, 9.39, 0.85], [4.93, 6.53, 1.38], [2.71, 8.06, 1.9], [6.0, 8.06, 22.97], [6.02, 10.64, 23.5], [3.95, 5.29, 24.03], [3.76, 7.78, 24.35], [2.75, 5.44, 2.41], [2.74, 2.77, 2.93], [0.54, 4.25, 3.39], [0.56, 1.62, 3.92], [-1.64, 3.08, 4.43], [2.76, 4.56, 4.92], [0.56, 6.01, 5.45], [0.55, 3.38, 5.92], [0.57, 0.75, 6.46], [2.75, 6.33, 6.95], [2.76, 3.7, 7.39], [0.56, 5.14, 7.97], [0.56, 2.51, 8.46], [-1.61, 3.97, 9.01], [2.77, 5.44, 9.45], [2.75, 2.82, 9.88], [0.58, 4.29, 10.53], [0.56, 1.69, 11.03], [2.62, 7.02, 11.55], [2.82, 4.58, 11.9], [-0.5, 4.54, 12.98], [1.53, 3.0, 13.41], [1.66, 5.77, 13.82], [3.87, 4.26, 14.36], [-0.57, 2.76, 14.9], [-0.55, 5.43, 15.4], [1.65, 3.96, 15.9], [1.64, 6.59, 16.4], [3.83, 5.11, 16.92], [-0.56, 3.67, 17.43], [1.64, 2.21, 17.94], [1.64, 4.84, 18.42], [1.63, 7.46, 18.95], [-0.55, 1.89, 19.43], [-0.55, 4.54, 19.93], [1.64, 3.08, 20.45], [1.64, 5.72, 20.96], [3.83, 4.24, 21.49], [-0.56, 2.77, 21.94], [-0.55, 5.44, 22.46], [9.33, 5.44, 2.41], [9.32, 2.78, 2.94], [7.13, 4.25, 3.4], [7.14, 1.62, 3.92], [4.95, 3.08, 4.43], [9.34, 4.55, 4.95], [7.15, 6.0, 5.44], [7.14, 3.37, 5.93], [7.15, 0.75, 6.47], [9.34, 6.32, 6.95], [9.34, 3.68, 7.45], [7.15, 5.13, 7.97], [7.15, 2.5, 8.48], [4.98, 3.98, 8.97], [9.36, 5.44, 9.46], [9.34, 2.79, 9.98], [7.19, 4.28, 10.52], [7.18, 1.7, 11.04], [9.25, 7.01, 11.57], [9.43, 4.53, 11.91], [6.13, 4.56, 12.98], [8.13, 2.93, 13.31], [8.26, 5.77, 13.82], [10.42, 4.25, 14.39], [6.04, 2.78, 14.89], [6.04, 5.42, 15.42], [8.22, 3.96, 15.88], [8.22, 6.59, 16.41], [10.41, 5.12, 16.91], [6.02, 3.66, 17.43], [8.22, 2.2, 17.92], [8.23, 4.84, 18.41], [8.22, 7.47, 18.94], [6.03, 1.89, 19.43], [6.03, 4.53, 19.93], [8.22, 3.08, 20.45], [8.22, 5.72, 20.95], [10.41, 4.24, 21.48], [6.02, 2.77, 21.94], [6.04, 5.44, 22.46], [7.14, 9.55, 2.41], [7.13, 6.88, 2.94], [4.93, 8.35, 3.39], [4.95, 5.72, 3.91], [2.75, 7.19, 4.43], [7.15, 8.65, 4.95], [4.95, 10.11, 5.44], [4.95, 7.47, 5.93], [4.96, 4.84, 6.45], [7.14, 10.42, 6.94], [7.14, 7.77, 7.45], [4.96, 9.24, 7.95], [4.96, 6.59, 8.46], [2.78, 8.08, 9.0], [7.18, 9.52, 9.45], [7.16, 6.87, 9.99], [4.97, 8.33, 10.53], [4.98, 5.77, 11.04], [7.12, 11.2, 11.49], [7.28, 8.62, 11.9], [3.84, 8.55, 13.02], [5.95, 7.03, 13.33], [6.11, 9.82, 13.94], [8.25, 8.35, 14.36], [3.83, 6.86, 14.92], [3.82, 9.51, 15.45], [6.02, 8.04, 15.9], [6.02, 10.7, 16.41], [8.22, 9.23, 16.9], [3.83, 7.76, 17.44], [6.02, 6.3, 17.94], [6.04, 8.95, 18.42], [6.02, 11.57, 18.96], [3.84, 5.99, 19.43], [3.84, 8.64, 19.93], [6.03, 7.18, 20.45], [6.03, 9.82, 20.96], [8.22, 8.35, 21.48], [3.83, 6.88, 21.94], [3.84, 9.54, 22.46], [2.92, 1.95, 11.94]], "top_of_the_easiest_route_A": [[2.66, 3.67, 0.52], [0.66, 5.29, 0.85], [0.54, 2.43, 1.38], [-1.68, 3.95, 1.9], [1.61, 3.95, 22.97], [1.64, 6.53, 23.5], [-0.44, 1.18, 24.03], [-0.63, 3.67, 24.35], [9.25, 3.67, 0.52], [7.24, 5.29, 0.85], [7.12, 2.43, 1.38], [4.9, 3.95, 1.9], [8.19, 3.95, 22.97], [8.22, 6.53, 23.5], [6.14, 1.18, 24.03], [5.96, 3.67, 24.35], [7.05, 7.78, 0.52], [5.04, 9.39, 0.85], [4.93, 6.53, 1.38], [2.71, 8.06, 1.9], [6.0, 8.06, 22.97], [6.02, 10.64, 23.5], [3.95, 5.29, 24.03], [3.76, 7.78, 24.35], [2.75, 5.44, 2.4], [2.74, 2.78, 2.93], [0.55, 4.25, 3.39], [0.56, 1.62, 3.92], [-1.63, 3.08, 4.42], [2.76, 4.55, 4.93], [0.57, 6.01, 5.44], [0.57, 3.37, 5.92], [0.58, 0.74, 6.46], [2.76, 6.33, 6.94], [2.76, 3.68, 7.4], [0.58, 5.14, 7.96], [0.6, 2.5, 8.46], [-1.6, 3.95, 8.98], [2.78, 5.43, 9.44], [2.8, 2.77, 9.92], [0.61, 4.24, 10.49], [0.62, 1.7, 11.04], [2.7, 7.07, 11.5], [2.79, 4.57, 11.88], [-0.43, 4.52, 12.98], [1.56, 2.92, 13.35], [1.63, 5.84, 13.82], [3.74, 4.42, 14.52], [-0.56, 2.77, 14.89], [-0.57, 5.44, 15.4], [1.61, 3.97, 15.92], [1.64, 6.6, 16.4], [3.84, 5.14, 16.99], [-0.57, 3.67, 17.43], [1.62, 2.21, 17.95], [1.64, 4.85, 18.43], [1.63, 7.47, 18.95], [-0.56, 1.89, 19.43], [-0.56, 4.54, 19.93], [1.64, 3.08, 20.46], [1.63, 5.72, 20.96], [3.82, 4.24, 21.49], [-0.56, 2.78, 21.94], [-0.55, 5.44, 22.47], [9.34, 5.44, 2.41], [9.32, 2.78, 2.94], [7.13, 4.24, 3.38], [7.15, 1.62, 3.92], [4.96, 3.08, 4.41], [9.35, 4.54, 4.94], [7.16, 5.99, 5.42], [7.15, 3.37, 5.92], [7.16, 0.75, 6.46], [9.36, 6.32, 6.94], [9.35, 3.68, 7.44], [7.18, 5.14, 7.96], [7.17, 2.5, 8.47], [4.95, 4.03, 8.82], [9.4, 5.45, 9.46], [9.38, 2.79, 9.97], [7.29, 4.32, 10.52], [7.28, 1.62, 11.03], [9.26, 7.04, 11.58], [9.46, 4.54, 11.92], [6.12, 4.52, 12.94], [8.12, 2.93, 13.29], [8.24, 5.77, 13.82], [10.42, 4.27, 14.38], [6.0, 2.76, 14.9], [6.04, 5.44, 15.43], [8.21, 3.96, 15.87], [8.23, 6.58, 16.4], [10.39, 5.12, 16.92], [6.02, 3.66, 17.43], [8.22, 2.21, 17.92], [8.22, 4.83, 18.42], [8.21, 7.46, 18.95], [6.03, 1.89, 19.43], [6.03, 4.53, 19.95], [8.22, 3.07, 20.45], [8.22, 5.71, 20.96], [10.41, 4.25, 21.48], [6.02, 2.77, 21.94], [6.04, 5.43, 22.47], [7.14, 9.55, 2.4], [7.13, 6.88, 2.93], [4.94, 8.36, 3.38], [4.95, 5.73, 3.89], [2.76, 7.19, 4.42], [7.15, 8.65, 4.93], [4.96, 10.11, 5.43], [4.95, 7.48, 5.9], [4.97, 4.87, 6.4], [7.16, 10.42, 6.91], [7.16, 7.75, 7.4], [4.96, 9.23, 7.94], [4.97, 6.62, 8.45], [2.79, 8.08, 8.99], [7.15, 9.44, 9.37], [7.17, 6.9, 9.99], [4.99, 8.38, 10.53], [5.0, 5.78, 11.0], [7.38, 11.22, 11.07], [7.25, 8.72, 11.88], [3.84, 8.62, 12.99], [5.93, 7.02, 13.27], [5.96, 9.57, 14.0], [8.26, 8.33, 14.34], [3.84, 6.93, 14.94], [3.8, 9.52, 15.46], [6.04, 8.01, 16.01], [6.0, 10.69, 16.46], [8.22, 9.23, 16.9], [3.82, 7.77, 17.47], [6.02, 6.28, 17.98], [6.03, 8.94, 18.45], [6.02, 11.57, 18.97], [3.83, 6.0, 19.47], [3.83, 8.65, 19.95], [6.03, 7.18, 20.47], [6.03, 9.82, 20.96], [8.21, 8.35, 21.48], [3.82, 6.88, 21.95], [3.84, 9.55, 22.47], [4.18, 3.11, 12.9]]}, "run_times": ["search for forms and paths on the learned potential PET-MAD, 21 runs (107 to 145 atoms): 2 to 856 s each on 8 vCPUs (AMD EPYC, Intel Xeon).", "search for forms and paths on the learned potential PET-MAD, 2 runs (143 to 145 atoms): 3,180 to 8,193 s each on 16 vCPUs (AMD EPYC).", "force constants on the learned potential PET-MAD, from which DFT's optimiser starts, 10 runs (143 to 145 atoms): 49 to 219 s each on 8 vCPUs (AMD EPYC).", "r²SCAN relaxations of forms, paths and saddles in the DFT code, 12 runs (143 to 145 atoms): 12 to 137 s each on one H100.", "r²SCAN single point, with a search for lower electronic states, in the DFT code, 25 runs (107 to 145 atoms): 33 to 70 s each on one H100.", "PBEsol stresses of the perfect crystal, for its lattice, in the DFT code (1 atoms): 6 s on 16 vCPUs (AMD EPYC).", "PBEsol single point, with a search for lower electronic states, in the DFT code, 8 runs (143 to 145 atoms): 23 to 29 s each on one H100.", "RPBE stresses of the perfect crystal, for its lattice, in the DFT code (1 atoms): 5 s on 16 vCPUs (AMD EPYC).", "RPBE single point, with a search for lower electronic states, in the DFT code, 8 runs (143 to 145 atoms): 25 to 37 s each on one H100.", "r²SCAN single point, with a search for lower electronic states, in the DFT code, 2 runs (108 to 144 atoms): 39 to 45 s each on one H200.", "PBEsol single point, with a search for lower electronic states, in the DFT code (144 atoms): 28 s on one H200.", "RPBE single point, with a search for lower electronic states, in the DFT code (144 atoms): 24 s on one H200.", "r²SCAN relaxations of forms, paths and saddles in the DFT code, 11 runs (107 to 109 atoms): 252 to 2,412 s each on 8 vCPUs (AMD EPYC, Intel Xeon).", "PBEsol single point, with a search for lower electronic states, in the DFT code, 6 runs (107 to 109 atoms): 139 to 561 s each on 8 vCPUs (AMD EPYC, AMD EPYC 9755).", "RPBE single point, with a search for lower electronic states, in the DFT code, 6 runs (107 to 109 atoms): 259 to 474 s each on 8 vCPUs (AMD EPYC, AMD EPYC 9755)."]}